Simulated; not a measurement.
{"series": "Adsorption of the compounds MCl4 on amorphous Al₂O₃ with 7.2 OH per nm²", "what_changes": "the central atom M", "about": "These values are gathered from the members' own records, and the series may have further members that aren't given here. A pair of members is compared in the methods that have both. The methods disagree on it if two put it in opposite orders, each by more than any stated margin, and it's otherwise too close to tell if one is within that margin. Signs are counted likewise. A percentage is null where the mean size is within the margin. Agreement between methods doesn't show that they're right.", "quantities": [{"quantity": "adsorption energy, in eV", "methods_and_checks": ["Plane-wave PAW DFT, with one adsorbate in a periodic slab's cell. A learned potential proposed the poses, r²SCAN+rVV10 relaxed the best, and the other functionals took its lowest structure, which they relaxed again on metals and left as it was elsewhere, so another form may be lower in them. Each value is for the lowest structure found in which the adsorbate stays whole, counted from the clean slab and the free adsorbate, and is negative for binding. A member that reacted in every start, or in effect in its lowest structure, is missing. Reactions weren't searched for and no barrier was calculated, so a member with no remark on a lower product may be only metastable too. Members can also differ in their cell, as each one's coverage shows, and unlike surfaces in their slab's thickness and in how fully they're ended."], "members": [{"member": "SiCl4", "note": "0.9 per nm²; Si bonded to the surface's O at 1.73 Å, hydrogen-bonded, with 1 O–H bond of the slab opened, reaching below the outermost atoms; counted from a metastable form of the clean slab; its class is unchecked against measurements", "r²SCAN+rVV10": -0.85, "rev-vdW-DF2": -0.63, "RPBE-D3": -0.49, "HSE06-D3": -0.99, "ωB97M-V": -0.95}, {"member": "TiCl4", "note": "0.9 per nm²; Ti bonded to the surface's O at 2.12 Å, reaching below the outermost atoms; counted from a metastable form of the clean slab; its class is unchecked against measurements", "r²SCAN+rVV10": -1.6, "rev-vdW-DF2": -1.27, "RPBE-D3": -1.27, "HSE06-D3": -1.75, "ωB97M-V": -1.71}, {"member": "GeCl4", "note": "0.9 per nm²; Ge bonded to the surface's O at 2.00 Å, with 1 O–H bond of the slab opened, reaching below the outermost atoms; counted from a metastable form of the clean slab; its class is unchecked against measurements", "r²SCAN+rVV10": -0.92, "rev-vdW-DF2": -0.71, "RPBE-D3": -0.64, "HSE06-D3": -1.02, "ωB97M-V": -0.95}, {"member": "ZrCl4", "note": "0.9 per nm²; Zr bonded to the surface's O at 2.23 Å, hydrogen-bonded, with 1 O–H bond of the slab opened; counted from a metastable form of the clean slab; its class is unchecked against measurements", "r²SCAN+rVV10": -2.61, "rev-vdW-DF2": -2.18, "RPBE-D3": -1.92, "HSE06-D3": -2.76, "ωB97M-V": -2.81}, {"member": "SnCl4", "note": "0.9 per nm²; Sn bonded to the surface's O at 2.20 Å, reaching below the outermost atoms; counted from a metastable form of the clean slab; its class is unchecked against measurements", "r²SCAN+rVV10": -1.61, "rev-vdW-DF2": -1.24, "RPBE-D3": -1.12, "HSE06-D3": -1.65, "ωB97M-V": -1.64}, {"member": "HfCl4", "note": "0.9 per nm²; Hf bonded to the surface's O at 2.19 Å, hydrogen-bonded, with 1 O–H bond of the slab opened; counted from a metastable form of the clean slab; its class is unchecked against measurements", "r²SCAN+rVV10": -2.61, "rev-vdW-DF2": -2.15, "RPBE-D3": -1.84, "HSE06-D3": -2.77, "ωB97M-V": -2.84}], "agreement": {"margin": 0.05, "all methods": {"on_each_member's_sign": {"agree": 6, "disagree": 0}, "on_each_pair's_order": {"agree": 12, "disagree": 0, "too_close_to_tell": 3}}, "rev-vdW-DF2 against r²SCAN+rVV10": {"on_each_member's_sign": {"agree": 6, "disagree": 0}, "on_each_pair's_order": {"agree": 13, "disagree": 0, "too_close_to_tell": 2}, "mean_difference": 0.337, "mean_absolute_difference_as_percent_of_the_mean_size": 19.8, "mean_absolute_difference_in_changes_between_members_as_percent_of_their_mean_size": 13.8}, "RPBE-D3 against r²SCAN+rVV10": {"on_each_member's_sign": {"agree": 6, "disagree": 0}, "on_each_pair's_order": {"agree": 13, "disagree": 0, "too_close_to_tell": 2}, "mean_difference": 0.487, "mean_absolute_difference_as_percent_of_the_mean_size": 28.6, "mean_absolute_difference_in_changes_between_members_as_percent_of_their_mean_size": 26.4}, "HSE06-D3 against r²SCAN+rVV10": {"on_each_member's_sign": {"agree": 6, "disagree": 0}, "on_each_pair's_order": {"agree": 12, "disagree": 0, "too_close_to_tell": 3}, "mean_difference": -0.123, "mean_absolute_difference_as_percent_of_the_mean_size": 7.3, "mean_absolute_difference_in_changes_between_members_as_percent_of_their_mean_size": 5.5}, "ωB97M-V against r²SCAN+rVV10": {"on_each_member's_sign": {"agree": 6, "disagree": 0}, "on_each_pair's_order": {"agree": 12, "disagree": 0, "too_close_to_tell": 3}, "mean_difference": -0.117, "mean_absolute_difference_as_percent_of_the_mean_size": 6.9, "mean_absolute_difference_in_changes_between_members_as_percent_of_their_mean_size": 11.0}}}]}